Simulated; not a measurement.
{"film": "amorphous Ga₂O₃", "defect": "one added O", "series": "Added O atoms in amorphous Ga₂O₃, from site to site", "method": "Plane-wave PAW DFT in our DFT code, at the one k-point (¼, ¼, ¼) and at the film's own fixed lattice. r²SCAN found the structures, with the middle of a smooth cutoff at 330 eV in the searches and then at 540 eV. HSE06, DD-PBE0 and HISS are single points at those structures, at 510 eV. DD-PBE0 has 1/ε∞ = 0.307 of exact exchange, by the film's calculated ε∞, and HISS is a double range-separated hybrid. An even number of electrons was relaxed without spin, and then tested for a lower magnetic state in r²SCAN, but in the hybrids only at a peroxide's saddles with a narrow gap. \"HSE06, relaxed\" is no single point, but has each structure converged again in HSE06. At each charge DFT relaxed starting structures about the site. Where a first round of those gave a form of the wanted sort, with an even number of electrons, a learned potential proposed more. The lowest form of that sort was taken, which needn't be the lowest in the cell. Where hops were searched, it then settled, step by step, into any lower minimum that it reaches with its charge kept, either over less than 0.2 eV or, if that minimum is no hop away, by a way no higher than its lowest hop. The film wasn't annealed about it. At −2 the added O is an oxide ion like the rest, and is taken to be the one that is left over when all O are matched to the perfect film's sites by the least movement. At 0 two O are bonded, as a peroxide. The first starts lay within about 3.5 Å of the chosen O, and were followed wherever they relaxed to. The charge −1, which has one hole within 4.2 Å of the added O, was searched from their forms. A single hole counts as trapped if two atoms have at least 0.45 of its spin in r²SCAN, by Hirshfeld's moments. r²SCAN tends to spread a hole, and to distort the film too little about it. It may find none where a hybrid would, and the hybrids' single points may bind one too weakly. That, or a missed form, would make the correlation energy U too low. So a hole was also relaxed in HSE06 directly, with the metals pushed back from one O near the defect, and the spin set there. It began from r²SCAN's lowest minimum, or from the form with no hole, and r²SCAN's starts may include its result. In \"HSE06, relaxed\", levels and comparisons between sites take the lower of the two forms, unless that hole went over 4.2 Å away. Where it's over 0.1 eV the lower, those comparisons leave out the other methods' values that involve this charge, as a film's means always do. They leave out those values in every method where HSE06's hole didn't stay at the defect, and r²SCAN's lies over 0.2 eV above one that spread or went elsewhere. A hop moves the defect by over 1.5 Å, or changes which anions are bonded to each other. It keeps its charge all the way, and in r²SCAN has a barrier back of at least 0.15 eV. Ways on which the charge leaves for a band weren't aimed at, and don't count. An oxide ion often moves by pushing on the next, so any O within 3 Å of it may make that move. But where the spare's own place moves no more than 1.5 Å, it's called a rearrangement, and isn't ranked among the ion's hops. A peroxide's paths were searched without spin, so a lower one on which its two holes part would be missed. A hop's barrier is r²SCAN's highest saddle over the start, with no zero-point energy or correction for images. Where it has several, those within 0.1 eV of that one were tested too, and some lower ones, as where its prefactor is large. So was every saddle at which a peroxide's bond is over 1.6 Å long, or shared with a third O, as the hybrids raise those. Its rate adds the waiting time over any of them that lengthens the wait by a quarter or more in some method. An untested one may still be the slowest. A rate is along that one way, and counts no time in any minimum but the start. A hop's end may fall further. A single hop may be undone, so these aren't the activation energies of diffusion. Climbing-image nudged elastic bands (NEBs) ran towards the likeliest neighbouring minima. A saddle was sought at each hump, and any that converged was relaxed down both sides, until saddles, or NEBs with no hump, joined the two ends, or a few rounds had run. The lowest hops found are given, with each sort of end in turn. Rates are from harmonic transition-state theory with quantum modes and no thermal expansion, times Skodje and Truhlar's tunnelling factor for a parabolic barrier. A prefactor is one saddle's rate divided by exp(−barrier/kT), so it includes the zero-point energy, which the barrier leaves out. Every method's rate has r²SCAN's prefactor, in which any other mode within 15 cm⁻¹ of zero counts as 15. The modes are the whole cell's, at the lower cutoff. Structures and charges are r²SCAN's. A way that was still unjoined after a few rounds of NEBs was dropped, unless those put it under every joined hop, in which case more were run. In, Ga and Zn count as bonded to O, F or N within 2.65, 2.35 and 2.5 Å, and to Cl within 0.35 more. Two anions are bonded within 2.1 Å, or 2.3 with Cl. A metal's count of O leaves out an added O₂. Its bond to O is broken or made if it passes that length by 0.15 Å on both sides.", "film's_making": "The film is modelled by 8 cubic, periodic and stoichiometric cells of 180 atoms, with no surface and no hydrogen of their own. A learned potential cooled each from a melt, at 10 K/ps from 1,900 to 700 K, at no pressure. r²SCAN relaxed the cells to zero pressure, though a cube keeps a shear stress of about 1 GPa, and aged them: it put a vacancy (neutral, and +2) or a proton at each O, or a hydride beside each metal atom, relaxed, undid that and relaxed again, and kept any form that was over 0.04 eV lower with no O–O or metal–metal bond. A wider search can still find lower ones. A sputtered or ALD film isn't made so, and its structure may differ.", "known_errors": "At 14 sites of seven such defects in two compositions, r²SCAN's search was repeated with about twice the starts and paths. Two, of F and Cl in an O's place, found lower starts and hadn't ended. Of the others' 14 lowest barriers, eight stayed within 0.05 eV, and six fell, by 3 to 23%, so a lower hop is often missed. Converged again in cells four times as large, in r²SCAN at the lower cutoff, 13 barriers moved by 0.06 eV (root mean square; 4% of their mean), and one of them by about 20%. Another, which moves 26 atoms, didn't converge there. At the same structures, 94 r²SCAN barriers, none of them O₂'s, differed in VASP by 0.05 eV (root mean square; 4% of their mean), and the oxide ion's by 9%. Against the RPA at the same structures, 131 barriers of F, Cl, N₂ and the oxide ion differed by 8% in r²SCAN, 4% in HSE06, 5% in DD-PBE0 and 14% in HISS (root mean squares, over their mean of 1.3 eV). But 31 of a peroxide were on average 5% under the RPA's in r²SCAN, and 28% over it in HSE06, 33% in DD-PBE0 and 55% in HISS. These defects' prefactors weren't tested, and nor was the harmonic approximation.", "lab_check": "We know of no measured barrier or rate that is surely this defect's, so these values are unchecked.", "cell": {"atoms": "Ga72 O108", "side_Å": 12.82, "film's_density_g/cm³": 5.26}, "site": "cell 4, site 93, an O that was chosen at random, apart from its cell's others", "charges": [{"charge": "−2", "start": {"it_is": "an oxide ion", "its_anions": [{"atom": "O", "its_metals_(and_how_many_O_each_has)": "Ga at 1.85 Å (5 O), Ga at 1.92 Å (5 O), Ga at 2.03 Å (6 O)", "Bader_charge_e": -1.32}]}, "other_charges'_lowest_forms,_with_electrons_at_the_conduction_edge": {"0": {"away_Å": 2.2, "over_this_start,_with_that_move_but_no_barrier_eV": {"r²SCAN": 3.09, "HSE06": 3.6, "DD-PBE0": 4.75, "HISS": 4.63, "HSE06, relaxed": 3.64}}, "−1": {"away_Å": 0.2, "over_this_start,_with_that_move_but_no_barrier_eV": {"r²SCAN": 1.92, "HSE06": 2.4, "DD-PBE0": 2.99, "HISS": 3.0, "HSE06, relaxed": 2.41}}}, "search": "43 relaxations at neighbouring places, 16 NEBs and 8 saddles, some of which may be the same", "hops": [{"hop": "the spare oxide ion moves on", "the_spare's_place_moves,_whichever_O_takes_it,_by_Å": 1.98, "saddles_on_the_way": 1, "film's_change": {"furthest_move": "O by 1.98 Å", "move_over_0.5_Å": "5 O and 6 Ga", "bonds_broken": "7 Ga–O", "bonds_made": "8 Ga–O"}, "saddle": {"its_unstable_mode_moves_most": "O", "moving_O's_metals": "Ga at 1.88 Å (5 O), Ga at 1.93 Å (5 O)", "atoms_within_3.5_Å_of_the_moving_O_xyz": "O 0.00 0.00 0.00; Ga -0.91 -1.62 -0.23; Ga -0.03 1.74 -0.83; O -1.32 2.20 0.44; Ga -1.03 1.40 2.08; O -2.49 -0.91 0.72; O 0.51 0.89 -2.56; O 1.66 2.21 0.01; O 2.73 -0.55 -0.38; O 0.68 -2.82 -0.24; Ga 2.08 -0.07 -2.06; Ga 2.72 0.89 0.78; O -1.73 -1.59 -2.00; Ga -0.56 -0.71 -3.08; O 2.04 0.45 2.46; O 1.22 -1.63 -2.58; Ga 1.02 -1.05 3.04; O -0.50 0.11 3.35", "imaginary_wavenumber_cm⁻¹": 121}, "end": {"it_is": "an oxide ion", "its_anions": [{"atom": "O", "its_metals_(and_how_many_O_each_has)": "Ga at 1.86 Å (4 O), Ga at 1.99 Å (5 O), Ga at 2.02 Å (5 O)", "Bader_charge_e": -1.32}]}, "end_over_the_start_eV": {"r²SCAN": 0.86, "HSE06": 0.96, "DD-PBE0": 1.03, "HISS": 1.13, "HSE06, relaxed": 0.96}, "barrier_eV": {"r²SCAN": 1.21, "HSE06": 1.37, "DD-PBE0": 1.49, "HISS": 1.67, "HSE06, relaxed": 1.38}, "barrier's_range_across_methods": {"eV": 0.46, "percent_of_their_mean": 33}, "zero-point_change_eV": -0.11, "rates": {"100 °C": {"prefactor_THz": 370.0, "log10_of_the_rate_per_second": {"r²SCAN": -1.8, "HSE06": -4.0, "DD-PBE0": -5.6, "HISS": -8.0, "HSE06, relaxed": -4.0}, "range_in_decades": 6.3}, "250 °C": {"prefactor_THz": 220.0, "log10_of_the_rate_per_second": {"r²SCAN": 2.7, "HSE06": 1.1, "DD-PBE0": 0.0, "HISS": -1.8, "HSE06, relaxed": 1.1}, "range_in_decades": 4.5}, "400 °C": {"prefactor_THz": 180.0, "log10_of_the_rate_per_second": {"r²SCAN": 5.2, "HSE06": 4.0, "DD-PBE0": 3.1, "HISS": 1.7, "HSE06, relaxed": 3.9}, "range_in_decades": 3.5}}}, {"hop": "the spare oxide ion moves on", "the_spare's_place_moves,_whichever_O_takes_it,_by_Å": 5.03, "saddles_on_the_way": 1, "film's_change": {"furthest_move": "O by 2.32 Å", "move_over_0.5_Å": "7 O and 5 Ga", "bonds_broken": "9 Ga–O", "bonds_made": "9 Ga–O"}, "saddle": {"its_unstable_mode_moves_most": "O", "moving_O's_metals": "Ga at 1.84 Å (5 O), Ga at 1.90 Å (6 O)", "atoms_within_3.5_Å_of_the_moving_O_xyz": "O 0.00 0.00 0.00; Ga -1.30 1.28 0.24; Ga 1.38 1.03 -0.79; O -0.27 2.21 -1.19; O 2.48 -0.54 -0.23; Ga 1.89 -1.02 1.46; O -1.39 0.84 2.08; Ga -0.86 0.16 -2.52; O 0.96 0.30 -2.57; O -2.31 -0.40 -1.49; O 0.47 -1.26 2.56; Ga -2.49 -1.88 -0.31; O 1.58 2.65 0.56; Ga -1.51 -0.84 2.81; O -2.03 -2.13 1.54; O -1.08 -2.97 -1.23", "imaginary_wavenumber_cm⁻¹": 120}, "end": {"it_is": "an oxide ion", "its_anions": [{"atom": "O", "its_metals_(and_how_many_O_each_has)": "Ga at 1.85 Å (6 O), Ga at 1.91 Å (6 O), Ga at 1.91 Å (5 O)", "Bader_charge_e": -1.33}]}, "end_over_the_start_eV": {"r²SCAN": 1.36, "HSE06": 1.37, "DD-PBE0": 1.39, "HISS": 1.44, "HSE06, relaxed": 1.37}, "barrier_eV": {"r²SCAN": 1.93, "HSE06": 1.98, "DD-PBE0": 2.03, "HISS": 2.14, "HSE06, relaxed": 1.98}, "barrier's_range_across_methods": {"eV": 0.2, "percent_of_their_mean": 10}, "zero-point_change_eV": -0.03, "rates": {"100 °C": {"prefactor_THz": 14.0, "log10_of_the_rate_per_second": {"r²SCAN": -13.0, "HSE06": -13.5, "DD-PBE0": -14.3, "HISS": -15.7, "HSE06, relaxed": -13.5}, "range_in_decades": 2.7}, "250 °C": {"prefactor_THz": 13.0, "log10_of_the_rate_per_second": {"r²SCAN": -5.5, "HSE06": -5.9, "DD-PBE0": -6.5, "HISS": -7.5, "HSE06, relaxed": -5.9}, "range_in_decades": 2.0}, "400 °C": {"prefactor_THz": 13.0, "log10_of_the_rate_per_second": {"r²SCAN": -1.4, "HSE06": -1.7, "DD-PBE0": -2.1, "HISS": -2.9, "HSE06, relaxed": -1.7}, "range_in_decades": 1.5}}}], "barriers_of_the_other_hops_that_were_found,_in_r²SCAN_at_the_lower_cutoff_eV": [2.5, 2.6], "notes": ["While its hops were searched, it settled 0.16 eV under the first search's lowest form, in r²SCAN, and they start from there."]}, {"charge": "0", "start": {"it_is": "a peroxide ion", "bonds": ["O–O at 1.473 Å"], "its_anions": [{"atom": "O", "its_metals_(and_how_many_O_each_has)": "Ga at 2.14 Å (5 O), Ga at 2.16 Å (5 O)", "Bader_charge_e": -0.75}, {"atom": "O", "its_metals_(and_how_many_O_each_has)": "Ga at 1.84 Å (4 O)", "Bader_charge_e": -0.67}]}, "other_charges'_lowest_forms,_with_electrons_at_the_conduction_edge": {"−1": {"away_Å": 2.2, "over_this_start,_with_that_move_but_no_barrier_eV": {"r²SCAN": -1.17, "HSE06": -1.2, "DD-PBE0": -1.76, "HISS": -1.64, "HSE06, relaxed": -1.23}}, "−2": {"away_Å": 2.2, "over_this_start,_with_that_move_but_no_barrier_eV": {"r²SCAN": -3.09, "HSE06": -3.6, "DD-PBE0": -4.75, "HISS": -4.63, "HSE06, relaxed": -3.64}}}, "search": "36 relaxations at neighbouring places, 14 NEBs and 17 saddles, some of which may be the same", "hops": [{"hop": "the O–O bond passes to another pair of O", "saddles_on_the_way": 1, "film's_change": {"furthest_move": "O by 2.37 Å", "move_over_0.5_Å": "2 O", "bonds_broken": "2 Ga–O", "bonds_made": "2 Ga–O"}, "saddle": {"its_unstable_mode_moves_most": "O", "bonds": ["O–O at 1.898 Å", "O–O at 1.903 Å"], "its_anions": [{"atom": "O", "its_metals_(and_how_many_O_each_has)": "Ga at 1.91 Å (5 O), Ga at 1.98 Å (5 O), Ga at 2.17 Å (5 O)", "Bader_charge_e": -1.05}, {"atom": "O", "its_metals_(and_how_many_O_each_has)": "Ga at 1.94 Å (5 O), Ga at 2.07 Å (6 O), Ga at 2.07 Å (6 O)", "Bader_charge_e": -1.07}, {"atom": "O", "its_metals_(and_how_many_O_each_has)": "Ga at 2.06 Å (6 O), Ga at 2.14 Å (5 O)", "Bader_charge_e": -0.7}], "moving_O's_metals": "Ga at 2.06 Å (6 O), Ga at 2.14 Å (5 O)", "atoms_within_3.5_Å_of_the_moving_O_xyz": "O 0.00 0.00 0.00; O 0.39 -0.34 -1.83; O -0.12 -0.20 1.89; Ga 1.25 -1.38 0.88; Ga -1.35 0.42 -1.61; Ga 1.02 1.35 1.66; O 2.41 0.16 0.86; O -2.00 -1.32 -1.26; O 0.36 -2.69 -0.10; Ga -0.29 -2.20 -1.79; O -2.45 1.63 -0.77; Ga -2.79 -1.23 0.44; O -0.57 2.50 1.91; O -2.99 0.28 1.54; Ga 3.35 0.48 -0.65; O 2.50 1.88 -1.54", "imaginary_wavenumber_cm⁻¹": 314}, "end": {"it_is": "a peroxide ion", "bonds": ["O–O at 1.461 Å"], "its_anions": [{"atom": "O", "its_metals_(and_how_many_O_each_has)": "Ga at 1.98 Å (5 O), Ga at 2.06 Å (6 O)", "Bader_charge_e": -0.75}, {"atom": "O", "its_metals_(and_how_many_O_each_has)": "Ga at 2.01 Å (5 O), Ga at 2.22 Å (5 O)", "Bader_charge_e": -0.7}]}, "end_over_the_start_eV": {"r²SCAN": 0.71, "HSE06": 0.71, "DD-PBE0": 0.69, "HISS": 0.72, "HSE06, relaxed": 0.71}, "barrier_eV": {"r²SCAN": 1.58, "HSE06": 1.98, "DD-PBE0": 2.12, "HISS": 2.41, "HSE06, relaxed": 1.98}, "barrier's_range_across_methods": {"eV": 0.83, "percent_of_their_mean": 41}, "zero-point_change_eV": -0.05, "rates": {"100 °C": {"prefactor_THz": 16.0, "log10_of_the_rate_per_second": {"r²SCAN": -8.2, "HSE06": -13.6, "DD-PBE0": -15.5, "HISS": -19.3, "HSE06, relaxed": -13.5}, "range_in_decades": 11.2}, "250 °C": {"prefactor_THz": 12.0, "log10_of_the_rate_per_second": {"r²SCAN": -2.2, "HSE06": -6.0, "DD-PBE0": -7.4, "HISS": -10.1, "HSE06, relaxed": -6.0}, "range_in_decades": 8.0}, "400 °C": {"prefactor_THz": 11.0, "log10_of_the_rate_per_second": {"r²SCAN": 1.2, "HSE06": -1.8, "DD-PBE0": -2.9, "HISS": -5.0, "HSE06, relaxed": -1.8}, "range_in_decades": 6.2}}}], "barriers_of_the_other_hops_that_were_found,_in_r²SCAN_at_the_lower_cutoff_eV": [1.75, 1.9, 1.95, 2.65], "notes": ["In r²SCAN, HSE06, DD-PBE0, HISS and relaxed HSE06, another charge's lowest form lies under the top of every hop that was found, so it may sooner change its charge in a film that has free electrons. Doing so in place may take more."]}], "note_on_the_runs": "A run of rough relaxations has up to four, with the time of all and the steps of the longest.", "run_times": ["rough r²SCAN relaxations of a search, in our DFT code, 21 runs (181 atoms): 220 to 1,542 s each on 4 vCPUs (AMD EPYC, AMD EPYC 9755, Intel Xeon).", "rough r²SCAN bands, with their saddles and descents, in our DFT code, 30 runs (181 atoms): 451 to 3,540 s each on 4 vCPUs (AMD EPYC, AMD EPYC 9755, Intel Xeon).", "r²SCAN saddle search and single point, in our DFT code, 3 runs (181 atoms): 277 to 805 s each on 8 vCPUs (AMD EPYC 9755, Intel Xeon).", "single points in HSE06, DD-PBE0, HISS, with the search for lower states, in our DFT code, 6 runs (181 atoms): 36 to 39 s each on one H100.", "HSE06 saddle search and single point, in our DFT code, 3 runs (181 atoms): 22 to 24 s each on one H100.", "r²SCAN relaxation and single point, in our DFT code, 3 runs (181 atoms): 204 to 228 s each on 8 vCPUs (AMD EPYC 9755).", "HSE06 relaxation and single point, in our DFT code, 3 runs (181 atoms): 19 to 26 s each on one H100.", "the whole cell's rough r²SCAN force constants, by finite differences, in our DFT code, 5 runs (181 atoms): 168 to 212 s each on one H100."]}